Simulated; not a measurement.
{"title": "B dissolved in Ni₂Al₃, between its sites and at its vacancies", "series": ["B in intermetallic compounds, at vacancies", "B in intermetallic compounds, between the sites", "Light impurities in Ni₂Al₃, at Al vacancies", "Light impurities in Ni₂Al₃, at Ni vacancies", "Light impurities in Ni₂Al₃, between the sites"], "method": "Plane-wave PAW DFT in VASP 6.6.1, in a neutral periodic cell of the ideal crystal, of fixed size, with no spin–orbit coupling. The supercells have no spin, though PBEsol tested the guest's main structures for a moment. The learned potentials PET-MAD-S 1.6 and PET-OMat-S 1.0 proposed structures and shaped the optimiser's steps, and give none of the values. r²SCAN relaxed them with quicker settings: a coarse 2×2×2 k-mesh, a smearing of 0.2 eV, a cutoff of 400 eV, and softer PAW datasets, some with fewer semicore shells. Those also gave the guest's force constants, by central differences with the host held still. Its final energies are single points at 500 eV, with the recommended or harder datasets, on a 5×5×5 mesh in the coarse mesh's density (Harris's energy), extrapolated from a smearing of 0.1 eV to none. For those each structure was given any symmetry that it had within 0.1 Å, and stretched to those datasets' lattice, which was relaxed at 800 eV. r²SCAN+rVV10, PBEsol and RPBE gave single points at those structures on the coarse mesh, stretched to each one's own lattice (for r²SCAN+rVV10 only to first order, by the pressure), and take r²SCAN's correction for the mesh and its force constants. Each relaxed its own gases and elements.", "search": "Each potential relaxed the guest from starts all over the crystal and within 2.8 Å of each vacancy, and shook the lowest forms. Forms with a neighbour of another element in the vacancy, and the guest at that neighbour's site, were also sought. r²SCAN screened the unlike low ones by single points, and relaxed the likeliest. A lower form can be missed, and the guest meets no other defect or guest. Twenty random cases were searched again, harder and from another seed but with the same potentials. They gave no lower interstitial, and one trap that was 0.04 eV lower. ", "definitions": "A solution energy is that of putting one guest atom in the crystal, in the lowest form found, and is positive where that costs energy. It's static unless it has the zero-point energies, of the guest and the gas alone. At a vacancy the guest may take the empty site or lie beside it, and the removed atom joins its own pure element (face-centred cubic Al; face-centred cubic Ni), so those energies are lower in a crystal that is poor in that element, and the sites are not for one equilibrium. A binding energy is that gained when an interstitial guest meets a vacancy that is already there. A solubility is the guests per host atom in equilibrium with 1 bar of each named gas, for an ideal gas and guests that don't meet. Above about −2 it only says how far the guest's activity must fall for the solution to be dilute, and any compound that the guest forms with the host would cap it. Values at a temperature count the guest's own harmonic vibrations and its equivalent places, but not the host's vibrations, expansion, melting or changes of phase, which can be worth a decade or two. A relaxation volume is the defect's swelling of the crystal at a fixed shape: the rise in the cell's pressure times its volume, over the bulk modulus for an even scaling of the perfect crystal. A free crystal's can differ much where the crystal is anisotropic or its atoms shift under pressure, and a small one even in sign. The strain energy is roughly what the even swelling would release, and hasn't been taken off.", "known_errors": "We found no sound measurement for this sort of guest and host, so these values are unchecked. In tests, a still finer mesh moved solution and binding energies by up to 0.07 eV (6%) in eight cases, harder datasets at 600 eV by up to 0.04 eV (1%) in six, and a self-consistent density moved five solution energies by up to 0.03 eV (1%). Seventeen metals' vacancies were within 3% of a second program's. The fine mesh's own correction can be 0.6 eV (20 to 60%), so the other methods, which borrow it, aren't wholly independent. The cell's size wasn't tested. Relaxation volumes come from the coarse mesh, and were up to 12% off for five interstitials, and probably about 20% for copper's vacancy, though one doubtful test gave 50%.", "doubts": ["Some of these results are doubtful; see the notes after them."], "host": {"name": "Ni₂Al₃", "structure": "Ni₂Al₃ type", "space_group": "P-3m1 (164)", "r²SCAN lattice constants, Å": [4.002, 4.001, 4.866], "r²SCAN bulk modulus, under a uniform stretch with no relaxation, GPa": 145, "supercell": "90 sites, about 12 Å or more from their images", "formation energy, eV per atom": {"r²SCAN": -0.65, "r²SCAN+rVV10": -0.64, "PBEsol": -0.62, "RPBE": -0.6}, "r²SCAN mean Bader charges, e": {"Ni": -2.64, "Al": 1.76}}, "forms": {"as an interstitial": {"solution energy, eV": {"from α-rhombohedral B": {"static": {"r²SCAN": 1.72, "r²SCAN+rVV10": 1.65, "PBEsol": 1.64, "RPBE": 1.74}}, "from B₂H₆, leaving H₂": {"static": {"r²SCAN": 1.85, "r²SCAN+rVV10": 1.68, "PBEsol": 1.69, "RPBE": 1.88}, "with zero-point energies": {"r²SCAN": 1.46, "r²SCAN+rVV10": 1.29, "PBEsol": 1.31, "RPBE": 1.5}}}, "agreement": "r²SCAN, r²SCAN+rVV10, PBEsol and RPBE put the static solution energy from α-rhombohedral B from 1.64 to 1.74 eV, a spread of 6% of r²SCAN's value.", "log₁₀ of the solubility in this form": {"under B₂H₆ and H₂": {"100 °C": {"r²SCAN": -15.9, "r²SCAN+rVV10": -13.7, "PBEsol": -13.8, "RPBE": -16.4}, "400 °C": {"r²SCAN": -6.0, "r²SCAN+rVV10": -4.8, "PBEsol": -4.9, "RPBE": -6.3}, "800 °C": {"r²SCAN": -1.3, "r²SCAN+rVV10": -0.5, "PBEsol": -0.6, "RPBE": -1.5}}}, "r²SCAN's lowest form": {"form": "The guest is on a site of Ni, 0.02 Å from its centre. An atom of Ni (3.9 Å from the guest) lies off the sites, or shares one.", "guest's nearest atoms' distances, Å": {"Al": [2.4, 2.41, 2.42, 2.43, 2.43, 2.54, 2.58, 2.58], "Ni": [2.65, 2.67, 2.67]}, "guest's Bader charge, e": -2.16, "guest's Bader volume, Å³": 19.1, "quanta of the guest's vibrations, meV": [34, 35, 39], "relaxation volume, Å³": -1.9, "strain energy of the fixed cell, eV": 0.0, "atoms around the guest (x y z from it, Å)": "Al -0.02 0.01 2.40; Al -2.02 1.17 -0.63; Al 0.03 -0.02 -2.42; Al -0.02 -2.31 -0.73; Al 1.99 1.18 -0.73; Al 2.02 -1.17 0.99; Al -2.06 -1.18 1.00; Al -0.01 2.38 1.00; Ni 1.95 -1.12 -1.41; Ni -1.98 -1.09 -1.42; Ni -0.04 2.26 -1.42"}, "other low forms": [{"static energy over that form, eV": {"r²SCAN": 0.07, "r²SCAN+rVV10": 0.07, "PBEsol": 0.04, "RPBE": 0.04}, "in r²SCAN": {"form": "The guest is on a site of Ni, 0.23 Å from its centre. An atom of Ni (3.3 Å from the guest) lies off the sites, or shares one.", "guest's nearest atoms' distances, Å": {"Al": [2.3, 2.33, 2.33, 2.49, 2.49, 2.57, 2.69, 2.69], "Ni": [2.44, 2.65, 2.65]}, "guest's Bader charge, e": -2.02, "guest's Bader volume, Å³": 17.8, "quanta of the guest's vibrations, meV": [34, 39, 41], "relaxation volume, Å³": -1.4, "strain energy of the fixed cell, eV": 0.0, "atoms around the guest (x y z from it, Å)": "Al -0.13 0.08 -2.30; Al -0.13 -2.26 -0.57; Al 1.89 1.24 -0.57; Ni 1.82 -1.05 -1.24; Al 1.91 -1.10 1.16; Al -2.10 1.21 -0.55; Al -0.10 0.06 2.57; Ni -2.09 -1.07 -1.25; Ni -0.12 2.34 -1.25; Al -2.16 -1.11 1.15; Al -0.12 2.42 1.15; Ni -2.22 1.28 2.00"}}, {"static energy over that form, eV": {"r²SCAN": 0.14, "r²SCAN+rVV10": 0.16, "PBEsol": 0.04, "RPBE": 0.02}, "in r²SCAN": {"form": "The guest lies 1.22 Å from the nearest site, which is one of Al. Site with no atom of its own within 0.7 Å: Al (1.2 Å from the guest). An atom of Al (2.2 Å from the guest) lies off the sites, or shares one.", "guest's nearest atoms' distances, Å": {"Ni": [2.09, 2.09, 2.09], "Al": [2.18, 2.42, 2.42, 2.42]}, "guest's Bader charge, e": -0.87, "guest's Bader volume, Å³": 11.9, "quanta of the guest's vibrations, meV": [47, 47, 57], "relaxation volume, Å³": 1.6, "strain energy of the fixed cell, eV": 0.0, "atoms around the guest (x y z from it, Å)": "Ni 1.76 1.02 0.51; Ni -1.76 1.02 0.51; Ni 0.00 -2.03 0.51; Al 0.00 0.00 2.18; Al 0.00 2.36 -0.52; Al 2.04 -1.18 -0.52; Al -2.04 -1.18 -0.52; Al 1.98 1.14 -1.95; Al -1.98 1.14 -1.95; Al 0.00 -2.28 -1.95; Ni -2.02 -1.16 1.98; Ni 2.02 -1.16 1.98; Ni 0.00 2.33 1.98"}}]}, "at the Al vacancy": {"site": "Al has 2 kinds of site, and its lowest vacancy found is on the Wyckoff site 1a with or without the guest.", "lone vacancy's formation energy, eV": {"r²SCAN": 3.21, "r²SCAN+rVV10": 3.28, "PBEsol": 3.15, "RPBE": 2.75}, "solution energy, with the making of the vacancy, eV": {"from α-rhombohedral B": {"static": {"r²SCAN": 2.1, "r²SCAN+rVV10": 2.07, "PBEsol": 1.96, "RPBE": 2.02}}, "from B₂H₆, leaving H₂": {"static": {"r²SCAN": 2.23, "r²SCAN+rVV10": 2.1, "PBEsol": 2.01, "RPBE": 2.16}, "with zero-point energies": {"r²SCAN": 1.83, "r²SCAN+rVV10": 1.71, "PBEsol": 1.62, "RPBE": 1.78}}}, "binding energy, eV": {"static": {"r²SCAN": 2.83, "r²SCAN+rVV10": 2.86, "PBEsol": 2.83, "RPBE": 2.46}, "with zero-point energies": {"r²SCAN": 2.84, "r²SCAN+rVV10": 2.87, "PBEsol": 2.83, "RPBE": 2.47}}, "agreement": "r²SCAN, r²SCAN+rVV10, PBEsol and RPBE put the static binding energy from 2.46 to 2.86 eV, a spread of 14% of r²SCAN's value.", "log₁₀ of the vacancies per host atom that would trap half of the guests": {"100 °C": {"r²SCAN": -38.4, "r²SCAN+rVV10": -38.8, "PBEsol": -38.3, "RPBE": -33.3}, "400 °C": {"r²SCAN": -21.3, "r²SCAN+rVV10": -21.5, "PBEsol": -21.2, "RPBE": -18.4}, "800 °C": {"r²SCAN": -13.3, "r²SCAN+rVV10": -13.4, "PBEsol": -13.2, "RPBE": -11.5}}, "in r²SCAN": {"form": "The guest is on a site of Al, 0.0 Å from its centre.", "guest's nearest atoms' distances, Å": {"Ni": [2.25, 2.25, 2.25, 2.25, 2.25, 2.25], "Al": [2.88, 2.88, 2.88, 2.88, 2.88, 2.88]}, "guest's Bader charge, e": -0.31, "guest's Bader volume, Å³": 10.8, "quanta of the guest's vibrations, meV": [22, 35, 35], "relaxation volume, Å³": -9.3, "strain energy of the fixed cell, eV": 0.03, "atoms around the guest (x y z from it, Å)": "Ni -1.86 1.07 -0.69; Ni 1.86 1.07 -0.69; Ni 0.00 2.14 0.69; Ni 0.00 -2.14 -0.69; Ni -1.86 -1.07 0.69; Ni 1.86 -1.07 0.69; Al 0.00 2.30 -1.73; Al -1.99 1.15 1.73; Al 1.99 1.15 1.73; Al -1.99 -1.15 -1.73; Al 1.99 -1.15 -1.73; Al 0.00 -2.30 1.73"}}, "at the Ni vacancy": {"lone vacancy's formation energy, eV": {"r²SCAN": 2.14, "r²SCAN+rVV10": 2.15, "PBEsol": 2.06, "RPBE": 1.93}, "solution energy, with the making of the vacancy, eV": {"from α-rhombohedral B": {"static": {"r²SCAN": 2.52, "r²SCAN+rVV10": 2.48, "PBEsol": 2.5, "RPBE": 2.52}}, "from B₂H₆, leaving H₂": {"static": {"r²SCAN": 2.65, "r²SCAN+rVV10": 2.51, "PBEsol": 2.56, "RPBE": 2.66}, "with zero-point energies": {"r²SCAN": 2.26, "r²SCAN+rVV10": 2.12, "PBEsol": 2.18, "RPBE": 2.28}}}, "binding energy, eV": {"static": {"r²SCAN": 1.34, "r²SCAN+rVV10": 1.32, "PBEsol": 1.19, "RPBE": 1.15}, "with zero-point energies": {"r²SCAN": 1.34, "r²SCAN+rVV10": 1.32, "PBEsol": 1.19, "RPBE": 1.15}}, "agreement": "r²SCAN, r²SCAN+rVV10, PBEsol and RPBE put the static binding energy from 1.15 to 1.34 eV, a spread of 14% of r²SCAN's value.", "log₁₀ of the vacancies per host atom that would trap half of the guests": {"100 °C": {"r²SCAN": -18.0, "r²SCAN+rVV10": -17.8, "PBEsol": -15.9, "RPBE": -15.4}, "400 °C": {"r²SCAN": -9.9, "r²SCAN+rVV10": -9.7, "PBEsol": -8.7, "RPBE": -8.4}, "800 °C": {"r²SCAN": -6.1, "r²SCAN+rVV10": -6.0, "PBEsol": -5.3, "RPBE": -5.1}}, "in r²SCAN": {"form": "The guest is on a site of Ni, 0.07 Å from its centre.", "guest's nearest atoms' distances, Å": {"Al": [2.37, 2.42, 2.42, 2.42, 2.48, 2.61, 2.61, 2.61], "Ni": [2.61, 2.61, 2.61]}, "guest's Bader charge, e": -2.06, "guest's Bader volume, Å³": 18.7, "quanta of the guest's vibrations, meV": [35, 35, 37], "relaxation volume, Å³": -4.1, "strain energy of the fixed cell, eV": 0.01, "atoms around the guest (x y z from it, Å)": "Al 0.00 0.00 -2.37; Al -2.02 1.16 -0.66; Al 2.02 1.16 -0.66; Al 0.00 -2.33 -0.66; Al 0.00 0.00 2.48; Al 2.06 -1.19 1.07; Al -2.06 -1.19 1.07; Al 0.00 2.37 1.07; Ni 0.00 2.25 -1.32; Ni -1.95 -1.12 -1.32; Ni 1.95 -1.12 -1.32"}}}, "notes_on_the_results": {"doubts": ["In the lowest interstitial at least one of the host's atoms has left its own site, which may take a high barrier. The values assume that such an atom stays near, though it may go off altogether and leave the guest with a vacancy. By the quicker settings, the guest in the undisturbed crystal lies about 0.5 eV higher, and would have a higher solution energy, a stronger binding to vacancies and perhaps a lower barrier, by up to that much."]}, "run_times": ["a perfect crystal, relaxed in r²SCAN in VASP, 5 runs (1 to 12 atoms): 50 to 690 s each on 32 vCPUs (AMD EPYC, Intel Xeon).", "a perfect crystal, relaxed in PBEsol in VASP, 4 runs (1 to 12 atoms): 27 to 239 s each on 32 vCPUs (AMD EPYC, Intel Xeon).", "a perfect crystal, relaxed in RPBE in VASP, 4 runs (1 to 12 atoms): 27 to 380 s each on 32 vCPUs (AMD EPYC).", "a perfect crystal, relaxed in r²SCAN+rVV10 in VASP, 4 runs (1 to 12 atoms): 52 to 560 s each on 32 vCPUs (AMD EPYC, Intel Xeon).", "a reference gas, relaxed in r²SCAN in VASP, with its vibrations, 2 runs (2 to 8 atoms): 197 to 926 s each on 16 vCPUs (AMD EPYC).", "a reference gas, relaxed in PBEsol in VASP, with its vibrations, 2 runs (2 to 8 atoms): 195 to 347 s each on 16 vCPUs (AMD EPYC).", "a reference gas, relaxed in RPBE in VASP, with its vibrations, 2 runs (2 to 8 atoms): 90 to 338 s each on 16 vCPUs (AMD EPYC).", "a reference gas, relaxed in r²SCAN+rVV10 in VASP, with its vibrations, 2 runs (2 to 8 atoms): 550 to 2,376 s each on 16 vCPUs (AMD EPYC).", "single points in r²SCAN and r²SCAN+rVV10 in VASP, with Bader charges by critic2, and r²SCAN's levels on the fine mesh, 9 runs (89 to 91 atoms): 1,372 to 3,734 s each on 32 vCPUs (AMD EPYC, Intel Xeon).", "a PBEsol single point in VASP, on the coarse mesh, 9 runs (89 to 91 atoms): 364 to 890 s each on 16 vCPUs (AMD EPYC, Intel Xeon).", "a RPBE single point in VASP, on the coarse mesh, 9 runs (89 to 91 atoms): 296 to 821 s each on 16 vCPUs (AMD EPYC, Intel Xeon).", "a search for forms and paths with the learned potential PET-MAD-S 1.6, which only proposes structures (91 atoms): 2,066 s on 8 vCPUs (Intel Xeon).", "a search for forms and paths with the learned potential PET-OMat-S 1.0, which only proposes structures (91 atoms): 1,797 s on 8 vCPUs (AMD EPYC).", "the choice of the next runs, with any further paths from the learned potential PET-MAD-S 1.6, 25 runs: 2 to 259 s each on 4 vCPUs (AMD EPYC, Intel Xeon).", "a r²SCAN single point in VASP, to screen a proposed structure, 126 runs (89 to 91 atoms): 305 to 1,393 s each on 16 vCPUs (AMD EPYC, Intel Xeon).", "a r²SCAN relaxation in VASP, with the guest's force constants, 11 runs (90 to 91 atoms): 724 to 1,383 s each on 32 vCPUs (AMD EPYC, Intel Xeon).", "a r²SCAN search for a saddle in VASP, with the guest's force constants and a descent to its ends, 10 runs (91 atoms): 1,140 to 7,028 s each on 32 vCPUs (AMD EPYC, Intel Xeon).", "a r²SCAN search for a saddle in VASP, from an elastic band, with the guest's force constants and a descent to its ends (91 atoms): 10,626 s on 32 vCPUs (AMD EPYC).", "PBEsol single points in VASP, with and without spin, 4 runs (90 to 91 atoms): 706 to 862 s each on 16 vCPUs (AMD EPYC).", "a search for single sites' forms with the learned potential PET-MAD-S 1.6, which only proposes structures, 2 runs (89 atoms): 272 to 618 s each on 4 vCPUs (AMD EPYC).", "a search for single sites' forms with the learned potential PET-OMat-S 1.0, which only proposes structures, 2 runs (89 atoms): 242 to 351 s each on 4 vCPUs (AMD EPYC).", "a r²SCAN relaxation in VASP, 5 runs (89 atoms): 475 to 718 s each on 32 vCPUs (AMD EPYC, Intel Xeon).", "a search for the guest's forms at a vacancy with the learned potential PET-MAD-S 1.6, which only proposes structures, 4 runs (90 atoms): 196 to 432 s each on 8 vCPUs (AMD EPYC, Intel Xeon).", "a search for the guest's forms at a vacancy with the learned potential PET-OMat-S 1.0, which only proposes structures, 2 runs (90 atoms): 95 to 209 s each on 8 vCPUs (AMD EPYC, Intel Xeon)."]}